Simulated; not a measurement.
{"material": "I4/mcm TiSb₂(110) on Fm-3m Ba₂MgWO₆(111)", "family": "metals on semiconductors and insulators", "design": {"substrate": "Ba2MgWO6", "film": "TiSb2", "fit": 1}, "method": "One abrupt interface between two stoichiometric slabs in vacuum, at 0 K, with the film strained to the substrate. Indices are on the axes of each space group's standard setting. Each crystal was relaxed beforehand in r²SCAN+rVV10 in VASP. The learned potential PET-MAD ranked its faces and endings, and with D3 chose the arrangement, and but for magnetic metals and some other magnets set the film's thinning and inner displacements and each slab's far face, which DFT holds as they are. r²SCAN+rVV10 in our DFT code (PAW, 480 eV, dipole correction) relaxed up to 6 Å on each side of the interface, and the same atoms of each slab alone, for up to three pairs of endings. The values are those of the pair with the highest work of separation less the cost of its two cuts, which is the potential's less what the bare slabs gain in DFT. Band edges are those of the unstrained bulk crystals in HSE06, plus any spin–orbit shift from r²SCAN in VASP, lined up by the atoms' potentials in each slab's middle, and followed to the interface along any field there.", "check_against_measurements": {"summary": "The barriers were compared with published measurements on 249 pairs, whatever face was measured and with a pair's two barriers related by its measured gap, and were 0.45 eV off for electrons and 0.53 for holes (root mean square), with the largest misses on wide gaps. Their differences between two substrates under one metal beat predicting none, though for electrons only narrowly without the gaps of over 5 eV, but those between two metals on one substrate didn't: they were 0.44 eV off against 0.38, though 70% of those measured at 0.2 eV or more had the right sign. The works were compared with those of 62 pairs, mostly from liquid drops on ceramics or glass and then raised by 28% (the median by which the solid metals' calculated surface energies exceed their liquids' measured surface tensions), and were 0.76 J/m² too high on average, most of all on nitrides, SiC and diamond, and their differences were worse than predicting none (1.04 against 0.54 J/m²). The dipole is unchecked. Where two metals' barriers were calculated to differ by 0.65 eV or more, the measured difference was typically a third of that, so a ranking of metals is the calculation's, and may not hold in real contacts. The 25 electron barriers that were calculated at 0.6 eV or less, with 1.5 eV or more for holes, were 0.5 eV too low on average. About a fifth of the library was added after this comparison: most of its magnets, ordered alloys and semimetals, every crystal of over 24 atoms, and those with Pr, Nd or a noble gas. Eleven electron barriers with those metals, seven of them Cr's, were then 0.77 eV off, or 0.43 without Cr on BN, which was 2.2 eV too low. Three more were stopped unfinished.", "properties": {"electron barrier": {"bar": "missed, with an error in a change of substrate of 0.63 eV, against a bar of 0.40 and 1.31 for predicting no change", "least_change_taken_as_resolved": "0.65 eV"}, "hole barrier": {"bar": "missed, with an error in a change of substrate of 0.80 eV, against a bar of 0.40 and 1.71 for predicting no change", "least_change_taken_as_resolved": "0.8 eV"}}, "failed": {"a barrier's change between two metals on one substrate": "an error of 0.44 eV, against a bar of 0.40 and 0.38 for predicting no change", "work of separation": "an error in a change of 1.04 J/m², against a bar of 0.45 and 0.54 for predicting no change"}}, "known_limit": "Against measurements of liquid metals on crystals with a gap, this method's works of separation did worse than predicting no change. They are those of ideal, clean faces, and can be many times the measured ones, above all on diamond, SiC and nitrides. Our DFT code often warns that a k-mesh, which is shifted off Γ, lacks the crystal's symmetry. For 107 bulk crystals with that warning, the HSE06 gaps were within 0.1 eV of VASP's. Its effect on the slabs is untested.", "warnings": ["Nothing tests how far the two crystals would react in time, or whether this interface could be grown. Other faces, endings or oxygen contents can give very different values."], "caution": "Some of these results are doubtful; see the notes after them.", "substrate": {"formula": "Ba2MgWO6", "space_group": "Fm-3m", "lattice_lengths_A": [8.076, 8.076, 8.076], "face": "(111)", "cells_in_the_ending": 2, "outer_planes_before_relaxing": "Mg, Ba₂O₆ at 1.2 Å, W₂ at 2.3 Å", "on_the_relaxed_bare_face": "each element's outermost atom lies at a depth of 0.0 Å for Mg, 0.6 Å for O, 0.7 Å for Ba and 1.8 Å for W", "hse06_gap_eV": 4.29, "r2scan_rvv10_gap_without_spin_orbit_coupling_eV": 3.31, "spin_orbit_coupling_included": true, "bare_ionisation_energy_eV": 5.01, "bare_electron_affinity_eV": 0.72}, "film": {"formula": "TiSb2", "space_group": "I4/mcm", "lattice_lengths_A": [6.677, 6.677, 5.785], "face": "(110)", "cells_in_the_ending": 1, "outer_planes_before_relaxing": "Sb, Ti₂ at 0.9 Å, Sb at 1.9 Å", "on_the_relaxed_bare_face": "each element's outermost atom lies at a depth of 0.0 Å for Sb and 1.1 Å for Ti", "note": "The lattice lengths are the unstrained crystal's, and the bare levels the strained film's.", "bare_work_function_eV": 4.63}, "fit": "2 cells of TiSb₂(110) on 2 of Ba₂MgWO₆(111), with [1-1-1] along [1-10], in 56.5 Å² and 116 atoms; the film is strained by +4.7% and −1.3% in the plane and −0.5% along its normal", "values": {"electron_barrier_eV": 1.34, "hole_barrier_eV": 2.95, "work_of_separation_J_per_m2": 0.7, "shortest_distance_across_A": 2.07, "interface_dipole_eV": 2.57}, "standard_errors": {}, "definitions": {"electron_barrier_eV": "The substrate's conduction edge less the Fermi level.", "hole_barrier_eV": "The Fermi level less the substrate's valence edge.", "work_of_separation_J_per_m2": "The energy to part the interface into two relaxed slabs, with the film still strained.", "shortest_distance_across_A": "The shortest distance between an atom of the substrate and one of the film.", "interface_dipole_eV": "How far joining raises the film's levels against the substrate's, from where a common vacuum level puts them."}, "search": ["the learned potential PET-MAD, with D3's dispersion, relaxed 32 placings of 2 pairs of endings, and has a work of separation of 0.83 J/m² for this one", "Ba₂MgWO₆(111) is made neutral by a partly filled outer plane, and ends, before relaxing and in 2 cells of its face, in Mg, Ba₂O₆ at 1.2 Å, W₂ at 2.3 Å", "TiSb₂ ends, before relaxing and in one cell of its face, in Sb, Ti₂ at 0.9 Å, Sb at 1.9 Å"], "other_endings": ["in the same DFT with TiSb₂ ending in Sb₂, Sb at 1.4 Å, Ti₂ at 2.4 Å, which ranks 0.30 J/m² behind: electron barrier 3.47 eV, hole barrier 0.82 eV, dipole +0.76 eV and work of separation 0.44 J/m², with a bare work function of 4.96 eV for TiSb₂ and Sb–Mg nearest across (its joined cell's furthest atom, of Mg, moved 0.38 Å)"], "bonding": "shortest distance across 2.07 Å (Sb–O, the film's atom first); contacts within 1.17 times their covalent radii and 0.7 Å of both atoms' shortest: Sb–O 1.8 per nm² at 2.07 Å, Sb–Mg 1.8 per nm² at 2.85 Å, Ti–Mg 3.5 per nm² at 3.14 Å, Sb–Ba 1.8 per nm² at 3.65 Å", "structure": {"cell_A": [[-2.855, 4.945, 0.0], [-8.566, -4.945, 0.0], [0.0, 0.0, 46.08]], "symbols": "Mg Ba Ba O O O O O O W W O O O O O O Ba Ba Mg Mg Ba Ba O O O O O O W W O O O O O O Ba Ba Mg Mg Ba Ba O O O O O O W W O O O O O O Ba Ba Mg Mg Ba Ba O O O O O O W W O O O O O O Ba Ba Mg Sb Sb Sb Ti Ti Sb Sb Sb Sb Ti Ti Sb Sb Sb Sb Ti Ti Sb Sb Sb Sb Ti Ti Sb Sb Sb Sb Ti Ti Sb Sb Sb Sb Ti Ti Sb", "substrate_atoms": 80, "positions_from_the_learned_potential_A": [[-2.86, -1.65, 7.11], [-11.29, 0.07, 7.76], [-5.85, -0.08, 7.88], [-7.06, -2.51, 7.89], [-8.56, 0.09, 7.89], [-7.22, 2.43, 7.73], [-4.2, 2.42, 7.68], [-2.86, 0.1, 7.67], [-1.51, 2.43, 7.83], [-8.6, 1.63, 8.89], [-2.82, 1.67, 8.84], [-7.16, 0.88, 10.04], [-5.67, -1.7, 10.04], [-9.94, 0.85, 10.05], [-1.5, 0.82, 9.97], [-2.89, 3.23, 9.98], [-4.24, 0.85, 9.96], [-5.73, 3.28, 10.19], [-8.56, -1.64, 10.04], [-11.42, 0.0, 11.24], [-5.71, -0.0, 11.23], [-8.57, 1.65, 12.42], [-2.86, 1.65, 12.42], [-4.22, -0.86, 12.47], [-5.71, 1.72, 12.47], [-1.49, -0.86, 12.47], [-9.93, -0.86, 12.47], [-8.57, -3.22, 12.47], [-7.2, -0.86, 12.47], [-2.86, -1.65, 13.58], [-8.57, -1.65, 13.58], [-4.35, 2.51, 14.7], [-2.86, -0.07, 14.7], [-4.22, -2.44, 14.7], [-7.2, -2.44, 14.7], [-8.57, -0.07, 14.7], [-9.93, -2.44, 14.7], [-11.42, -0.0, 14.75], [-5.71, -0.0, 14.75], [-5.71, -3.3, 15.91], [-2.86, 1.65, 15.91], [-2.86, -1.65, 17.08], [-8.57, -1.65, 17.08], [-1.36, 0.79, 17.13], [-2.86, 3.37, 17.13], [-7.2, -4.16, 17.13], [-7.08, 0.79, 17.13], [-5.71, -1.58, 17.13], [-4.35, 0.79, 17.13], [-11.42, -0.0, 18.25], [-5.71, -0.0, 18.25], [-10.06, -0.79, 19.36], [-8.57, -3.37, 19.36], [-1.36, -0.79, 19.36], [-4.35, -0.79, 19.36], [-5.71, 1.58, 19.36], [-7.08, -0.79, 19.36], [-5.71, -3.3, 19.41], [-2.86, 1.65, 19.41], [-2.87, -1.64, 20.57], [-8.58, -1.65, 20.57], [-8.57, -4.92, 21.81], [-5.72, -0.01, 21.63], [-7.1, -2.5, 21.82], [-8.61, 0.06, 21.78], [-4.34, -2.5, 21.78], [-4.21, 2.45, 21.81], [-2.81, 0.06, 21.86], [-1.46, 2.43, 21.88], [-8.6, 1.62, 22.91], [-2.89, 1.7, 22.94], [-7.14, 0.79, 23.88], [-5.64, -1.75, 24.01], [-9.84, 0.9, 24.07], [-1.54, 0.84, 24.16], [-2.87, 3.14, 24.1], [-4.24, 0.84, 23.98], [-5.69, 3.29, 24.03], [-8.62, -1.63, 24.1], [-5.67, -0.05, 24.79], [-5.98, 0.15, 38.97], [-5.79, -3.27, 38.97], [-3.0, -1.55, 37.66], [-4.45, 0.91, 36.63], [-5.87, -1.57, 36.63], [-7.3, 0.91, 35.8], [-4.57, 2.63, 34.3], [-4.32, -0.82, 34.3], [-7.3, 0.91, 32.86], [-5.87, -1.57, 31.95], [-4.44, 0.91, 31.95], [-3.0, -1.55, 31.06], [-6.03, 0.18, 29.7], [-5.78, -3.32, 29.66], [-2.97, -1.52, 28.03], [-4.46, 0.91, 27.43], [-5.87, -1.53, 27.48], [-7.33, 0.99, 26.7], [-0.27, 0.15, 38.97], [-2.93, 1.68, 38.97], [-8.71, -1.55, 37.66], [-7.3, -4.04, 36.63], [-3.02, 3.38, 36.63], [-1.59, 0.91, 35.8], [-7.43, -2.31, 34.3], [-10.03, -0.82, 34.3], [-1.59, 0.91, 32.86], [-3.02, 3.38, 31.95], [-7.3, -4.04, 31.95], [-8.74, -1.57, 31.06], [-0.28, 0.15, 29.55], [-2.84, 1.7, 29.58], [-8.75, -1.58, 27.96], [-7.29, -4.03, 27.28], [-3.01, 3.37, 27.22], [-1.58, 0.88, 26.25]], "relaxed_positions_A": [[-2.86, -1.65, 7.11], [-11.29, 0.07, 7.76], [-5.85, -0.08, 7.88], [-7.06, -2.51, 7.89], [-8.56, 0.09, 7.89], [-7.22, 2.43, 7.73], [-4.2, 2.42, 7.68], [-2.86, 0.1, 7.67], [-1.51, 2.43, 7.83], [-8.6, 1.63, 8.89], [-2.82, 1.67, 8.84], [-7.16, 0.88, 10.04], [-5.67, -1.7, 10.04], [-9.94, 0.85, 10.05], [-1.5, 0.82, 9.97], [-2.89, 3.23, 9.98], [-4.24, 0.85, 9.96], [-5.73, 3.28, 10.19], [-8.56, -1.64, 10.04], [-11.42, 0.0, 11.24], [-5.71, -0.0, 11.23], [-8.57, 1.65, 12.42], [-2.86, 1.65, 12.42], [-4.22, -0.86, 12.47], [-5.71, 1.72, 12.47], [-1.49, -0.86, 12.47], [-9.93, -0.86, 12.47], [-8.57, -3.22, 12.47], [-7.2, -0.86, 12.47], [-2.86, -1.65, 13.58], [-8.57, -1.65, 13.58], [-4.35, 2.51, 14.7], [-2.86, -0.07, 14.7], [-4.22, -2.44, 14.7], [-7.2, -2.44, 14.7], [-8.57, -0.07, 14.7], [-9.93, -2.44, 14.7], [-11.42, 0.0, 14.75], [-5.71, 0.0, 14.75], [-5.71, -3.3, 15.91], [-2.86, 1.65, 15.91], [-2.86, -1.65, 17.08], [-8.57, -1.65, 17.08], [-1.36, 0.79, 17.13], [-2.86, 3.37, 17.13], [-7.2, -4.16, 17.13], [-7.08, 0.79, 17.13], [-5.71, -1.58, 17.13], [-4.35, 0.79, 17.13], [-11.42, 0.0, 18.25], [-5.71, 0.0, 18.25], [-10.06, -0.79, 19.36], [-8.57, -3.37, 19.36], [-1.36, -0.79, 19.36], [-4.35, -0.79, 19.36], [-5.71, 1.58, 19.36], [-7.08, -0.79, 19.36], [-5.71, -3.3, 19.41], [-2.86, 1.65, 19.41], [-2.87, -1.64, 20.58], [-8.56, -1.65, 20.57], [-8.56, -4.92, 21.82], [-5.73, -0.03, 21.66], [-7.07, -2.51, 21.78], [-8.59, 0.05, 21.76], [-4.31, -2.51, 21.78], [-4.2, 2.43, 21.77], [-2.77, 0.04, 21.87], [-1.45, 2.39, 21.88], [-8.58, 1.62, 22.93], [-2.91, 1.69, 22.94], [-7.16, 0.77, 23.91], [-5.66, -1.73, 23.97], [-9.87, 0.89, 24.01], [-1.58, 0.87, 24.25], [-2.89, 3.16, 24.05], [-4.27, 0.83, 23.95], [-5.7, 3.29, 24.02], [-8.63, -1.65, 24.04], [-5.67, -0.06, 24.88], [-6.07, 0.22, 39.18], [-5.88, -3.2, 39.18], [-3.09, -1.48, 37.87], [-4.54, 0.98, 36.84], [-5.96, -1.49, 36.84], [-7.39, 0.98, 36.01], [-4.66, 2.71, 34.51], [-4.41, -0.74, 34.51], [-7.39, 0.98, 33.07], [-5.96, -1.49, 32.16], [-4.53, 0.98, 32.16], [-3.09, -1.49, 31.22], [-6.14, 0.25, 29.93], [-5.86, -3.27, 29.88], [-3.04, -1.41, 28.21], [-4.6, 0.96, 27.65], [-5.97, -1.41, 27.71], [-7.28, 1.29, 26.81], [-0.35, 0.22, 39.18], [-3.02, 1.75, 39.18], [-8.8, -1.48, 37.87], [-7.39, -3.96, 36.84], [-3.11, 3.45, 36.84], [-1.68, 0.98, 36.01], [-7.52, -2.24, 34.51], [-10.12, -0.74, 34.51], [-1.68, 0.98, 33.07], [-3.11, 3.45, 32.16], [-7.39, -3.97, 32.16], [-8.83, -1.5, 31.38], [-0.37, 0.24, 29.74], [-2.88, 1.81, 29.76], [-8.8, -1.46, 27.68], [-7.32, -3.93, 27.51], [-3.09, 3.46, 27.39], [-1.69, 0.89, 26.31]], "largest_force_eV_per_A": 0.071}, "notes_on_the_results": {"warnings": ["Ba₂MgWO₆'s bare levels, and so the dipole, are those of its partly filled plane, and may be far from a real surface's. So may the line-up, where the crystals hardly bond."]}, "run_times": ["structure search with the learned potential PET-MAD and D3 (116 atoms): 425 s on 16 vCPUs (AMD EPYC).", "r²SCAN+rVV10 potentials and edges of a bulk crystal in our DFT code (10 atoms): 14 s on 16 vCPUs (AMD EPYC).", "HSE06 band edges of a bulk crystal in our DFT code (10 atoms): 14 s on 16 vCPUs (AMD EPYC).", "r²SCAN+rVV10 relaxation of a slab in our DFT code, 5 runs (36 to 116 atoms): 90 to 1,016 s each on 16 vCPUs (AMD EPYC, Intel Xeon).", "r²SCAN+rVV10 single point of a slab in our DFT code, 5 runs (36 to 116 atoms): 45 to 794 s each on 16 vCPUs (AMD EPYC, Intel Xeon)."]}